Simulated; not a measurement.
{"series": "The (001) films of TiSi2 (C54), with Cl on the upper face", "what_changes": "the thickness", "about": "These values are gathered from the members' own records, and the series may have further members that aren't given here. A pair of members is compared in the methods that have both. The methods disagree on it if two put it in opposite orders, each by more than any stated margin, and it's otherwise too close to tell if one is within that margin. Signs are counted likewise. A percentage is null where the mean size is within the margin. Agreement between methods doesn't show that they're right.", "quantities": [{"quantity": "the ballistic conductance per area along [1-10], in 1/(fΩ m²)", "methods_and_checks": ["Plane-wave DFT in VASP, for perfect, free-standing cuts through the crystal, relaxed in r²SCAN, and scaled to each other method's lattice. The cover has one atom in each repeat of the bare film, or 5.1 per nm². It's perfectly ordered, so it changes the bands but scatters nothing. Its atoms lie 4.8 Å apart, in rows that are 4.1 Å apart and run at 0° to [1-10] and 60° to [100]. Sizes are nominal. The ballistic conductance counts the open channels at 300 K, and isn't a resistivity. It hasn't been checked against measurements."], "members": [{"member": "0.64 nm, of Ti3ClSi6", "r²SCAN": 0.618, "PBEsol": 0.617, "RPBE": 0.635}, {"member": "1.07 nm, of Ti5ClSi10", "note": "Of the bare film. It has moments in r²SCAN, unlike the bulk in these runs. r²SCAN tends to overestimate a metal's moments, so they may be too large or spurious. Of the bare film. The methods differ by over half on the largest moment, which is part of their spread.", "r²SCAN": 0.317, "PBEsol": 0.32, "RPBE": 0.326}], "agreement": {"margin": 0.02, "all methods": {"on_each_member's_sign": {"agree": 2, "disagree": 0}, "on_each_pair's_order": {"agree": 1, "disagree": 0}}, "PBEsol against r²SCAN": {"on_each_member's_sign": {"agree": 2, "disagree": 0}, "on_each_pair's_order": {"agree": 1, "disagree": 0}, "mean_difference": 0.001, "mean_absolute_difference_as_percent_of_the_mean_size": 0.4, "mean_absolute_difference_in_changes_between_members_as_percent_of_their_mean_size": 1.3}, "RPBE against r²SCAN": {"on_each_member's_sign": {"agree": 2, "disagree": 0}, "on_each_pair's_order": {"agree": 1, "disagree": 0}, "mean_difference": 0.013, "mean_absolute_difference_as_percent_of_the_mean_size": 2.8, "mean_absolute_difference_in_changes_between_members_as_percent_of_their_mean_size": 2.7}}}, {"quantity": "the ballistic conductance per area along [100], in 1/(fΩ m²)", "methods_and_checks": ["Plane-wave DFT in VASP, for perfect, free-standing cuts through the crystal, relaxed in r²SCAN, and scaled to each other method's lattice. The cover has one atom in each repeat of the bare film, or 5.1 per nm². It's perfectly ordered, so it changes the bands but scatters nothing. Its atoms lie 4.8 Å apart, in rows that are 4.1 Å apart and run at 0° to [1-10] and 60° to [100]. Sizes are nominal. The ballistic conductance counts the open channels at 300 K, and isn't a resistivity. It hasn't been checked against measurements."], "members": [{"member": "0.64 nm, of Ti3ClSi6", "r²SCAN": 0.53, "PBEsol": 0.542, "RPBE": 0.534}, {"member": "1.07 nm, of Ti5ClSi10", "note": "Of the bare film. It has moments in r²SCAN, unlike the bulk in these runs. r²SCAN tends to overestimate a metal's moments, so they may be too large or spurious. Of the bare film. The methods differ by over half on the largest moment, which is part of their spread.", "r²SCAN": 0.382, "PBEsol": 0.385, "RPBE": 0.388}], "agreement": {"margin": 0.02, "all methods": {"on_each_member's_sign": {"agree": 2, "disagree": 0}, "on_each_pair's_order": {"agree": 1, "disagree": 0}}, "PBEsol against r²SCAN": {"on_each_member's_sign": {"agree": 2, "disagree": 0}, "on_each_pair's_order": {"agree": 1, "disagree": 0}, "mean_difference": 0.0075, "mean_absolute_difference_as_percent_of_the_mean_size": 1.6, "mean_absolute_difference_in_changes_between_members_as_percent_of_their_mean_size": 6.1}, "RPBE against r²SCAN": {"on_each_member's_sign": {"agree": 2, "disagree": 0}, "on_each_pair's_order": {"agree": 1, "disagree": 0}, "mean_difference": 0.005, "mean_absolute_difference_as_percent_of_the_mean_size": 1.1, "mean_absolute_difference_in_changes_between_members_as_percent_of_their_mean_size": 1.4}}}, {"quantity": "the adsorption energy over half a molecule, in eV", "methods_and_checks": ["Plane-wave DFT in VASP, for perfect, free-standing cuts through the crystal, relaxed in r²SCAN, and scaled to each other method's lattice. The cover has one atom in each repeat of the bare film, or 5.1 per nm². It's perfectly ordered, so it changes the bands but scatters nothing. Its atoms lie 4.8 Å apart, in rows that are 4.1 Å apart and run at 0° to [1-10] and 60° to [100]. Sizes are nominal. The ballistic conductance counts the open channels at 300 K, and isn't a resistivity. It hasn't been checked against measurements."], "members": [{"member": "0.64 nm, of Ti3ClSi6", "r²SCAN": -2.7, "PBEsol": -2.52, "RPBE": -2.3}, {"member": "1.07 nm, of Ti5ClSi10", "note": "Of the bare film. It has moments in r²SCAN, unlike the bulk in these runs. r²SCAN tends to overestimate a metal's moments, so they may be too large or spurious. Of the bare film. The methods differ by over half on the largest moment, which is part of their spread.", "r²SCAN": -2.75, "PBEsol": -2.58, "RPBE": -2.36}], "agreement": {"margin": 0.03, "all methods": {"on_each_member's_sign": {"agree": 2, "disagree": 0}, "on_each_pair's_order": {"agree": 1, "disagree": 0}}, "PBEsol against r²SCAN": {"on_each_member's_sign": {"agree": 2, "disagree": 0}, "on_each_pair's_order": {"agree": 1, "disagree": 0}, "mean_difference": 0.175, "mean_absolute_difference_as_percent_of_the_mean_size": 6.4, "mean_absolute_difference_in_changes_between_members_as_percent_of_their_mean_size": 20.0}, "RPBE against r²SCAN": {"on_each_member's_sign": {"agree": 2, "disagree": 0}, "on_each_pair's_order": {"agree": 1, "disagree": 0}, "mean_difference": 0.395, "mean_absolute_difference_as_percent_of_the_mean_size": 14.5, "mean_absolute_difference_in_changes_between_members_as_percent_of_their_mean_size": 20.0}}}]}